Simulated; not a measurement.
{"material": "P-31m CaSb₂O₆(10-12) on Fm-3m SnTe(100)", "family": "junctions of semiconductors and insulators", "design": {"substrate": "SnTe", "film": "CaSb2O6", "fit": 1}, "method": "One abrupt interface between two stoichiometric slabs in vacuum, at 0 K, with the film strained to the substrate. Indices are on the axes of each space group's standard setting. Each crystal was relaxed beforehand in r²SCAN+rVV10 in VASP. The learned potential PET-MAD ranked its faces and endings, and with D3 chose the arrangement, and but for magnetic metals and some other magnets set the film's thinning and inner displacements and each slab's far face, which DFT holds as they are. r²SCAN+rVV10 in our DFT code (PAW, 480 eV, dipole correction) relaxed up to 6 Å on each side of the interface, and the same atoms of each slab alone, for up to three pairs of endings. The values are those of the pair with the highest work of separation less the cost of its two cuts, which is the potential's less what the bare slabs gain in DFT. Band edges are those of the unstrained bulk crystals in HSE06, plus any spin–orbit shift, lined up by the atoms' potentials in each slab's middle, and followed to the interface along any field there. The spin–orbit shifts of SnTe are HSE06's own, on that build. They're how far the whole zone's edges move, against the mean potential, when the coupling is turned on. The spin–orbit shifts of CaSb₂O₆ are from r²SCAN in VASP.", "check_against_measurements": {"summary": "The valence offsets were compared with published measurements on 103 pairs, whatever face was measured, and the conduction offsets on 40, many of them derived from measured gaps. They were 0.91 and 0.93 eV off (root mean square). Half of the valence offsets were within 0.38 eV, but 19 missed by over 1 eV, and the worst by 3.9 eV. Sorted afterwards, those with a face that is said to be made neutral by a partly filled plane, or with a warning of a field, did no better than predicting no change, and those with a gap of over 6 eV were about 1.2 eV off. The work and the dipole are unchecked. About a fifth of the library was added after this comparison: most of its magnets, ordered alloys and semimetals, every crystal of over 24 atoms, and those with Pr, Nd or a noble gas.", "properties": {"valence offset": {"bar": "missed, with a mean error in a change of 0.92 eV, against a bar of 0.35 and 1.76 for predicting no change", "least_change_taken_as_resolved": "0.95 eV"}, "conduction offset": {"bar": "missed, with a mean error in a change of 0.70 eV, against a bar of 0.35 and 1.42 for predicting no change", "least_change_taken_as_resolved": "0.95 eV"}}}, "known_limit": "Our DFT code often warns that a k-mesh, which is shifted off Γ, lacks the crystal's symmetry. For 107 bulk crystals with that warning, the HSE06 gaps were within 0.1 eV of VASP's. Its effect on the slabs is untested.", "warnings": ["Nothing tests how far the two crystals would react in time, or whether this interface could be grown. Other faces, endings or oxygen contents can give very different values."], "caution": "Some of these results are doubtful; see the notes after them.", "substrate": {"formula": "SnTe", "space_group": "Fm-3m", "lattice_lengths_A": [6.337, 6.337, 6.337], "face": "(100)", "cells_in_the_ending": 1, "outer_planes_before_relaxing": "SnTe, SnTe at 3.2 Å", "on_the_relaxed_bare_face": "each element's outermost atom lies at a depth of 0.0 Å for Te and 0.1 Å for Sn", "hse06_gap_eV": null, "r2scan_rvv10_gap_without_spin_orbit_coupling_eV": 0.06, "spin_orbit_coupling_included": true, "bare_ionisation_energy_eV": null, "bare_electron_affinity_eV": null}, "film": {"formula": "CaSb2O6", "space_group": "P-31m", "lattice_lengths_A": [5.253, 5.253, 4.989], "face": "(10-12)", "cells_in_the_ending": 1, "outer_planes_before_relaxing": "SbO, O₂ at 0.7 Å, CaO at 1.0 Å, O at 1.4 Å (the cut goes through a plane of SbO₂, and leaves it partly filled, with SbO)", "on_the_relaxed_bare_face": "each element's outermost atom lies at a depth of 0.0 Å for O, 0.7 Å for Sb and 1.3 Å for Ca", "note": "The lattice lengths are the unstrained crystal's, and the bare levels the strained film's.", "hse06_gap_eV": 4.8, "r2scan_rvv10_gap_without_spin_orbit_coupling_eV": 3.64, "spin_orbit_coupling_included": true, "bare_ionisation_energy_eV": 8.89, "bare_electron_affinity_eV": 4.09}, "fit": "2 cells of CaSb₂O₆(10-12) on 5 of SnTe(100), with [1-210] along [01-3], in 100.4 Å² and 232 atoms; the film is strained by −3.4% and −4.6% in the plane and +5.0% along its normal", "values": {"valence_offset_eV": null, "conduction_offset_eV": null, "work_of_separation_J_per_m2": 0.83, "shortest_distance_across_A": 2.06, "interface_dipole_eV": 0.96, "alignment": null}, "standard_errors": {}, "definitions": {"valence_offset_eV": "The film's valence edge less the substrate's.", "conduction_offset_eV": "The film's conduction edge less the substrate's.", "work_of_separation_J_per_m2": "The energy to part the interface into two relaxed slabs, with the film still strained.", "shortest_distance_across_A": "The shortest distance between an atom of the substrate and one of the film.", "interface_dipole_eV": "How far joining raises the film's levels against the substrate's, from where a common vacuum level puts them."}, "search": ["the learned potential PET-MAD, with D3's dispersion, relaxed 32 placings, and has a work of separation of 0.92 J/m² for this one", "SnTe ends, before relaxing and in one cell of its face, in SnTe, SnTe at 3.2 Å", "CaSb₂O₆ ends, before relaxing and in one cell of its face, in SbO, O₂ at 0.7 Å, CaO at 1.0 Å, O at 1.4 Å (the cut goes through a plane of SbO₂, and leaves it partly filled, with SbO)"], "other_endings": [], "bonding": "shortest distance across 2.06 Å (O–Sn, the film's atom first); contacts within 1.17 times their covalent radii and 0.7 Å of both atoms' shortest: O–Sn 6.0 per nm² at 2.06–2.31 Å, Sb–Te 1.0 per nm² at 3.19 Å, Ca–Te 1.0 per nm² at 3.58 Å", "structure": {"cell_A": [[4.481, 8.962, 0.0], [-8.962, 4.481, 0.0], [0.0, 0.0, 56.0]], "symbols": "Sn Te Sn Te Sn Te Sn Te Sn Te Sn Te Sn Te Sn Te Sn Te Sn Te Sn Te Sn Te Sn Te Sn Te Sn Te Sn Te Sn Te Sn Te Sn Te Sn Te Sn Te Sn Te Sn Te Sn Te Sn Te Sn Te Sn Te Sn Te Sn Te Sn Te Sn Te Sn Te Sn Te Sn Te Sn Te O Sb O O Ca O O Sb O O Sb O O Ca O O Sb O O Sb O O Ca O O Sb O O Sb O O Ca O O Sb O O Sb O O Ca O O Sb O O Sb O O Ca O O Sb O O Sb O O Ca O O Sb O O Sb O O Ca O O Sb O O Sb O O Ca O O Sb O O Sb O O Ca O O Sb O O Sb O O Ca O O Sb O O Sb O O Ca O O Sb O O Sb O O Ca O O Sb O O Sb O O Ca O O Sb O O Sb O O Ca O O Sb O O Sb O O Ca O O Sb O O Sb O O Ca O O Sb O O Sb O O Ca O O Sb O", "substrate_atoms": 70, "positions_from_the_learned_potential_A": [[-4.48, 4.5, 7.18], [-2.25, 6.71, 7.07], [-2.25, 6.73, 10.09], [-4.5, 4.47, 10.16], [-4.48, 4.48, 13.39], [-2.24, 6.72, 13.39], [-2.24, 6.72, 16.56], [-4.48, 4.48, 16.56], [-4.48, 4.48, 19.73], [-2.24, 6.72, 19.73], [-2.2, 6.77, 22.82], [-4.47, 4.5, 22.82], [-4.77, 4.52, 26.29], [-2.21, 6.59, 25.7], [-4.48, 8.98, 7.18], [-2.25, 11.19, 7.07], [-2.25, 11.21, 10.09], [-4.5, 8.95, 10.16], [-4.48, 8.96, 13.39], [-2.24, 11.2, 13.39], [-2.24, 11.2, 16.56], [-4.48, 8.96, 16.56], [-4.48, 8.96, 19.73], [-2.24, 11.2, 19.73], [-2.25, 11.27, 23.11], [-4.47, 8.95, 22.79], [-4.1, 8.88, 26.29], [-2.21, 11.27, 26.06], [-0.0, 0.02, 7.18], [-6.73, 6.71, 7.07], [-6.73, 6.73, 10.09], [4.47, 8.95, 10.16], [0.0, 0.0, 13.39], [-6.72, 6.72, 13.39], [-6.72, 6.72, 16.56], [0.0, 0.0, 16.56], [0.0, 0.0, 19.73], [-6.72, 6.72, 19.73], [-6.69, 6.76, 23.08], [4.46, 8.97, 22.85], [-0.63, 0.35, 27.55], [-6.61, 6.9, 26.22], [-0.0, 4.5, 7.18], [2.23, 6.71, 7.07], [2.23, 6.73, 10.09], [-0.02, 4.47, 10.16], [0.0, 4.48, 13.39], [2.24, 6.72, 13.39], [2.24, 6.72, 16.56], [0.0, 4.48, 16.56], [0.0, 4.48, 19.73], [2.24, 6.72, 19.73], [2.29, 6.77, 23.03], [-0.01, 4.5, 22.82], [0.19, 4.53, 26.27], [2.41, 6.59, 25.96], [-0.0, 8.98, 7.18], [-2.25, 2.23, 7.07], [-2.25, 2.24, 10.09], [-0.02, 8.95, 10.16], [0.0, 8.96, 13.39], [-2.24, 2.24, 13.39], [-2.24, 2.24, 16.56], [0.0, 8.96, 16.56], [0.0, 8.96, 19.73], [-2.24, 2.24, 19.73], [-2.21, 2.29, 23.02], [0.0, 8.96, 22.86], [0.49, 8.9, 26.43], [-2.31, 2.5, 26.02], [1.21, 7.64, 48.92], [2.91, 7.04, 48.19], [-6.59, 7.08, 48.93], [-1.7, 5.94, 48.1], [-5.19, 5.88, 47.63], [-6.22, 9.89, 47.35], [-1.44, 8.62, 47.52], [-1.67, 4.18, 47.3], [0.28, 3.92, 46.83], [-3.76, 7.31, 46.56], [-1.79, 7.0, 46.44], [0.17, 7.06, 46.21], [-3.89, 9.94, 45.61], [1.47, 5.33, 45.46], [-1.88, 5.24, 45.57], [-5.99, 8.12, 45.03], [-4.03, 8.17, 44.77], [-2.08, 7.92, 44.67], [2.9, 6.74, 44.18], [-4.12, 11.0, 43.95], [-4.39, 6.56, 43.71], [0.39, 4.94, 43.35], [-2.94, 4.86, 43.35], [-4.25, 9.25, 43.09], [0.6, 7.62, 42.73], [0.31, 3.19, 42.47], [-6.7, 7.46, 42.26], [-1.69, 6.21, 41.88], [0.26, 6.0, 41.68], [2.21, 6.06, 41.41], [-1.91, 8.9, 41.05], [-5.36, 8.82, 40.93], [0.15, 4.25, 40.8], [-3.96, 7.1, 40.44], [-2.01, 7.15, 40.17], [-0.07, 6.94, 39.97], [-4.01, 10.17, 39.59], [-2.07, 9.97, 39.38], [-2.36, 5.54, 39.11], [-6.47, 8.39, 38.76], [-0.96, 3.82, 38.63], [-2.17, 8.22, 38.5], [2.67, 6.58, 38.14], [-6.58, 6.64, 37.88], [-4.63, 6.43, 37.67], [0.38, 5.18, 37.29], [2.33, 4.97, 37.08], [-4.68, 9.5, 36.82], [0.17, 7.87, 36.46], [-3.29, 7.78, 36.34], [-6.74, 7.7, 36.2], [-1.89, 6.07, 35.85], [0.06, 6.12, 35.58], [2.0, 5.91, 35.37], [-1.94, 9.14, 34.99], [0.0, 8.93, 34.79], [-0.29, 4.5, 34.52], [-4.46, 7.34, 34.15], [1.1, 2.82, 34.08], [-0.08, 7.18, 33.91], [-4.27, 10.05, 33.58], [-4.51, 5.57, 33.27], [-2.57, 5.42, 33.08], [-6.59, 8.71, 32.65], [-4.64, 8.44, 32.52], [-2.69, 8.53, 32.23], [2.19, 6.98, 31.72], [-1.18, 6.84, 31.87], [-4.7, 6.68, 31.62], [0.11, 5.15, 31.11], [2.08, 5.19, 30.92], [-4.93, 9.37, 30.79], [-0.02, 8.2, 30.33], [1.86, 8.0, 29.99], [1.72, 3.53, 29.9], [-2.28, 6.82, 29.71], [-3.55, 10.77, 29.62], [2.02, 6.22, 29.22], [-3.45, 8.87, 28.23], [-2.52, 5.2, 28.55], [-0.33, 4.57, 28.31], [-1.03, 3.16, 48.92], [0.67, 2.56, 48.19], [-4.35, 11.56, 48.93], [0.54, 10.42, 48.1], [-2.95, 10.37, 47.63], [-8.46, 5.41, 47.35], [-3.68, 4.14, 47.52], [0.57, 8.66, 47.3], [2.52, 8.4, 46.83], [-1.52, 11.79, 46.56], [-4.03, 2.52, 46.44], [-2.07, 2.58, 46.21], [-6.13, 5.46, 45.61], [-0.77, 0.85, 45.46], [0.36, 9.72, 45.57], [-3.75, 12.6, 45.03], [-6.27, 3.69, 44.77], [-4.32, 3.44, 44.67], [0.66, 2.26, 44.18], [-6.36, 6.52, 43.95], [-2.15, 11.04, 43.71], [2.63, 9.42, 43.35], [-0.7, 9.34, 43.35], [-6.49, 4.77, 43.09], [-1.64, 3.14, 42.73], [2.55, 7.67, 42.47], [-4.46, 11.94, 42.26], [0.55, 10.69, 41.88], [-1.98, 1.52, 41.68], [-0.03, 1.58, 41.41], [-4.15, 4.42, 41.05], [-7.6, 4.34, 40.93], [2.39, 8.73, 40.8], [-1.72, 11.58, 40.44], [-4.25, 2.67, 40.17], [-2.31, 2.46, 39.97], [-6.26, 5.69, 39.59], [-4.31, 5.49, 39.38], [-0.12, 10.02, 39.11], [-4.23, 12.87, 38.76], [1.28, 8.3, 38.63], [-4.42, 3.73, 38.5], [0.43, 2.1, 38.14], [-4.34, 11.12, 37.88], [-2.39, 10.91, 37.67], [2.62, 9.66, 37.29], [0.09, 0.49, 37.08], [-6.92, 5.02, 36.82], [-2.08, 3.39, 36.46], [-5.53, 3.3, 36.34], [-4.5, 12.18, 36.2], [0.35, 10.55, 35.85], [-2.18, 1.64, 35.58], [-0.24, 1.43, 35.37], [-4.18, 4.66, 34.99], [-2.24, 4.45, 34.79], [1.95, 8.98, 34.52], [-2.25, 11.9, 34.17], [3.31, 7.29, 34.05], [-2.32, 2.71, 33.93], [-6.48, 5.6, 33.52], [-2.32, 10.12, 33.34], [-0.38, 9.88, 33.06], [-4.4, 13.21, 32.65], [-6.91, 4.01, 32.5], [-4.95, 3.99, 32.14], [-0.17, 2.51, 31.71], [0.23, 10.94, 31.04], [-2.5, 11.2, 31.66], [2.23, 9.66, 31.02], [-0.28, 0.72, 30.97], [-7.26, 4.92, 30.75], [-2.25, 3.84, 30.02], [-0.28, 3.58, 30.02], [3.93, 8.14, 29.72], [-1.38, 10.27, 29.43], [-5.77, 6.32, 29.67], [-0.29, 1.75, 29.2], [-4.57, 4.9, 28.38], [-1.44, 8.47, 28.74], [1.82, 8.98, 28.25]], "relaxed_positions_A": [[-4.48, 4.5, 7.18], [-2.25, 6.71, 7.07], [-2.25, 6.73, 10.09], [-4.5, 4.47, 10.16], [-4.48, 4.48, 13.39], [-2.24, 6.72, 13.39], [-2.24, 6.72, 16.56], [-4.48, 4.48, 16.56], [-4.48, 4.48, 19.73], [-2.24, 6.72, 19.73], [-2.18, 6.74, 22.85], [-4.45, 4.53, 22.82], [-4.81, 4.48, 26.35], [-2.2, 6.56, 25.73], [-4.48, 8.98, 7.18], [-2.25, 11.19, 7.07], [-2.25, 11.21, 10.09], [-4.5, 8.95, 10.16], [-4.48, 8.96, 13.39], [-2.24, 11.2, 13.39], [-2.24, 11.2, 16.56], [-4.48, 8.96, 16.56], [-4.48, 8.96, 19.73], [-2.24, 11.2, 19.73], [-2.24, 11.25, 23.15], [-4.43, 8.97, 22.8], [-4.11, 8.83, 26.33], [-2.23, 11.21, 26.1], [0.0, 0.02, 7.18], [-6.73, 6.71, 7.07], [-6.73, 6.73, 10.09], [4.47, 8.95, 10.16], [0.0, 0.0, 13.39], [-6.72, 6.72, 13.39], [-6.72, 6.72, 16.56], [0.0, 0.0, 16.56], [0.0, 0.0, 19.73], [-6.72, 6.72, 19.73], [-6.67, 6.74, 23.1], [4.51, 9.0, 22.88], [-0.67, 0.36, 27.54], [-6.66, 6.84, 26.25], [0.0, 4.5, 7.18], [2.23, 6.71, 7.07], [2.23, 6.73, 10.09], [-0.02, 4.47, 10.16], [0.0, 4.48, 13.39], [2.24, 6.72, 13.39], [2.24, 6.72, 16.56], [0.0, 4.48, 16.56], [0.0, 4.48, 19.73], [2.24, 6.72, 19.73], [2.31, 6.78, 23.07], [0.01, 4.51, 22.82], [0.2, 4.52, 26.31], [2.39, 6.59, 26.01], [0.0, 8.98, 7.18], [-2.25, 2.23, 7.07], [-2.25, 2.24, 10.09], [-0.02, 8.95, 10.16], [0.0, 8.96, 13.39], [-2.24, 2.24, 13.39], [-2.24, 2.24, 16.56], [0.0, 8.96, 16.56], [0.0, 8.96, 19.73], [-2.24, 2.24, 19.73], [-2.18, 2.27, 23.02], [0.02, 8.96, 22.87], [0.49, 8.93, 26.42], [-2.27, 2.49, 26.04], [1.2, 7.64, 48.93], [2.9, 7.04, 48.2], [-6.61, 7.07, 48.94], [-1.72, 5.93, 48.11], [-5.2, 5.88, 47.64], [-6.24, 9.88, 47.37], [-1.45, 8.61, 47.53], [-1.68, 4.17, 47.32], [0.26, 3.91, 46.84], [-3.77, 7.3, 46.57], [-1.8, 6.99, 46.45], [0.16, 7.05, 46.22], [-3.91, 9.93, 45.62], [1.45, 5.32, 45.47], [-1.89, 5.23, 45.58], [-6.0, 8.11, 45.04], [-4.05, 8.16, 44.78], [-2.1, 7.91, 44.68], [2.88, 6.73, 44.19], [-4.13, 10.99, 43.96], [-4.41, 6.55, 43.72], [0.37, 4.93, 43.36], [-2.96, 4.85, 43.36], [-4.26, 9.24, 43.11], [0.59, 7.61, 42.75], [0.3, 3.18, 42.48], [-6.72, 7.45, 42.27], [-1.71, 6.2, 41.89], [0.24, 5.99, 41.69], [2.19, 6.05, 41.42], [-1.92, 8.9, 41.06], [-5.37, 8.81, 40.94], [0.13, 4.24, 40.81], [-3.98, 7.09, 40.45], [-2.03, 7.14, 40.18], [-0.08, 6.93, 39.98], [-4.03, 10.17, 39.6], [-2.08, 9.96, 39.39], [-2.37, 5.53, 39.12], [-6.49, 8.38, 38.77], [-0.98, 3.81, 38.64], [-2.19, 8.21, 38.51], [2.66, 6.58, 38.15], [-6.59, 6.63, 37.89], [-4.65, 6.42, 37.68], [0.37, 5.17, 37.3], [2.31, 4.96, 37.1], [-4.7, 9.49, 36.83], [0.15, 7.86, 36.47], [-3.3, 7.77, 36.35], [-6.76, 7.69, 36.22], [-1.91, 6.06, 35.86], [0.04, 6.11, 35.59], [1.99, 5.9, 35.39], [-1.96, 9.13, 35.01], [-0.01, 8.92, 34.8], [-0.3, 4.49, 34.53], [-4.46, 7.33, 34.18], [1.04, 2.8, 34.03], [-0.1, 7.17, 33.93], [-4.28, 10.04, 33.62], [-4.53, 5.56, 33.29], [-2.59, 5.4, 33.1], [-6.59, 8.71, 32.7], [-4.65, 8.43, 32.55], [-2.7, 8.52, 32.25], [2.16, 6.96, 31.77], [-1.19, 6.81, 31.87], [-4.72, 6.68, 31.66], [0.1, 5.12, 31.17], [2.07, 5.17, 30.96], [-4.94, 9.36, 30.83], [-0.03, 8.15, 30.36], [1.86, 7.99, 30.02], [1.72, 3.51, 29.95], [-2.28, 6.74, 29.73], [-3.57, 10.73, 29.61], [2.02, 6.2, 29.28], [-3.46, 8.8, 28.29], [-2.53, 5.14, 28.56], [-0.32, 4.55, 28.36], [-1.05, 3.15, 48.93], [0.66, 2.55, 48.2], [-4.37, 11.55, 48.94], [0.53, 10.41, 48.11], [-2.96, 10.36, 47.64], [-8.48, 5.4, 47.37], [-3.69, 4.13, 47.53], [0.56, 8.65, 47.32], [2.5, 8.39, 46.84], [-1.53, 11.78, 46.57], [-4.04, 2.51, 46.45], [-2.09, 2.57, 46.22], [-6.15, 5.45, 45.62], [-0.79, 0.84, 45.47], [0.35, 9.71, 45.58], [-3.76, 12.59, 45.04], [-6.29, 3.68, 44.78], [-4.34, 3.43, 44.68], [0.64, 2.25, 44.19], [-6.37, 6.51, 43.96], [-2.17, 11.03, 43.72], [2.61, 9.42, 43.36], [-0.72, 9.33, 43.36], [-6.5, 4.76, 43.11], [-1.65, 3.13, 42.75], [2.54, 7.66, 42.48], [-4.48, 11.93, 42.27], [0.54, 10.68, 41.89], [-2.0, 1.51, 41.69], [-0.05, 1.57, 41.42], [-4.16, 4.41, 41.06], [-7.62, 4.33, 40.94], [2.37, 8.72, 40.81], [-1.74, 11.57, 40.45], [-4.27, 2.66, 40.18], [-2.32, 2.45, 39.98], [-6.27, 5.68, 39.6], [-4.32, 5.48, 39.39], [-0.13, 10.01, 39.12], [-4.25, 12.86, 38.77], [1.26, 8.29, 38.64], [-4.43, 3.73, 38.51], [0.42, 2.09, 38.15], [-4.35, 11.11, 37.89], [-2.41, 10.9, 37.68], [2.61, 9.65, 37.3], [0.07, 0.48, 37.1], [-6.94, 5.01, 36.83], [-2.09, 3.38, 36.47], [-5.54, 3.29, 36.35], [-4.52, 12.17, 36.22], [0.33, 10.54, 35.86], [-2.2, 1.63, 35.59], [-0.25, 1.42, 35.39], [-4.2, 4.65, 35.01], [-2.25, 4.44, 34.8], [1.94, 8.97, 34.53], [-2.25, 11.88, 34.19], [3.26, 7.26, 34.01], [-2.32, 2.7, 33.95], [-6.49, 5.58, 33.56], [-2.33, 10.11, 33.35], [-0.4, 9.87, 33.07], [-4.4, 13.21, 32.7], [-6.92, 4.0, 32.53], [-4.96, 3.99, 32.16], [-0.18, 2.48, 31.75], [0.23, 10.92, 31.04], [-2.52, 11.2, 31.69], [2.22, 9.64, 31.07], [-0.29, 0.7, 31.0], [-7.27, 4.92, 30.79], [-2.25, 3.81, 30.06], [-0.28, 3.55, 30.05], [3.92, 8.09, 29.83], [-1.4, 10.2, 29.5], [-5.77, 6.3, 29.68], [-0.3, 1.73, 29.25], [-4.56, 4.84, 28.46], [-1.45, 8.42, 28.75], [1.81, 8.99, 28.31]], "largest_force_eV_per_A": 0.115}, "notes_on_the_results": {"warnings": ["Over the whole zone, and with spin–orbit coupling, HSE06 leaves SnTe next to no gap, so it has no band edges to line up.", "In the slab of CaSb₂O₆, the elements' potentials have shifted from the bulk's by amounts that differ by 0.29 eV, and their mean places its edges.", "CaSb₂O₆'s bare levels, and so the dipole, are those of its partly filled plane, and may be far from a real surface's. So may the line-up, where the crystals hardly bond.", "The joined cell has next to no gap in r²SCAN, so the offsets depend on how the states there are filled.", "The joined cell has rearranged, moving an atom of Sn in SnTe by 1.7 Å and an atom of O in CaSb₂O₆ by 1.5 Å, and another search could end elsewhere.", "The crystals have begun to react or mix, and the values include that. These atoms have lost at least half of their shortest bonds to their own crystal, and are bonded to the other: 1 O of CaSb₂O₆ (from Sb to Sn)."], "why_null": "Values of hse06_gap_eV, bare_ionisation_energy_eV, bare_electron_affinity_eV, valence_offset_eV, conduction_offset_eV and alignment that aren't known to be sound are left out."}, "run_times": ["structure search with the learned potential PET-MAD and D3 (232 atoms): 663 s on 16 vCPUs (AMD EPYC).", "r²SCAN+rVV10 potentials and edges of a bulk crystal in our DFT code, 2 runs (2 to 9 atoms): 4 s each on 16 vCPUs (AMD EPYC).", "HSE06 band edges of a bulk crystal in our DFT code, 2 runs (2 to 9 atoms): 4 to 10 s each on 16 vCPUs (AMD EPYC).", "r²SCAN+rVV10 relaxation of a slab in our DFT code, 3 runs (70 to 232 atoms): 41 to 3,055 s each on 16 vCPUs (AMD EPYC, Intel Xeon).", "r²SCAN+rVV10 single point of a slab in our DFT code, 3 runs (70 to 232 atoms): 36 to 281 s each on 16 vCPUs (AMD EPYC, Intel Xeon).", "HSE06 band edges of SnTe, at listed points and over the zone, in our DFT code (2 atoms): 7 s on 16 vCPUs (AMD EPYC).", "HSE06 band edges of SnTe over the zone, without and with spin–orbit coupling, each started from r²SCAN, in our DFT code (2 atoms): 16 s on 16 vCPUs (Intel Xeon).", "HSE06 band edges of CaSb₂O₆, at listed points and over the zone, in our DFT code (9 atoms): 9 s on 16 vCPUs (Intel Xeon)."]}